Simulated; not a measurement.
{"formula": "YAtBr2", "space_group": "C2/m", "property": "effective masses", "method": {"name": "r²SCAN+rVV10 without spin–orbit coupling or phonons, as the bare bands' conductivity masses, averaged over each edge's carriers at 300 K", "program": "The DFT code and BoltzTraP2 26.3.1"}, "notes": ["The layers lie in the ab plane.", "A carrier's mass is the harmonic mean over directions.", "The distance to the next band is the least at one k-point, among the states within 0.1 eV of the edge.", "Spin–orbit coupling on its heavy atoms can change the masses markedly.", "Coordinates of k are in the reciprocal axes of the conventional cell.", "The remaining notes are on the crystal's structure and ground state.", "Nearly all the compounds of At from which the hull is built are copies of like elements' compounds, so a missing competing phase is likelier than usual.", "Spin–orbit coupling, left out unless a result names it, is strong in At. In our r²SCAN tests it raised four astatides' formation energies by 0.2 eV per At atom, lowered KAtF₄'s by as much, and narrowed the astatides' gaps by up to 0.9 eV.", "The gap of a halide in r²SCAN+rVV10 is typically 25 to 35% too narrow, by our tests.", "With spin–orbit coupling a gap in r²SCAN+rVV10 is usually too narrow, so it needn't be nearer the real one than the gap without."], "caution": "Some of these results are doubtful; see the notes after them.", "structure": {"cell": {"a": 7.04, "b": 13.097, "c": 6.859, "beta": 103.57}, "sites": [["Y", "4g", 0, 0.1683, 0], ["At", "4i", 0.2311, 0, 0.2778], ["Br", "8j", 0.2702, 0.1828, 0.7612]], "relaxed_in": "r²SCAN+rVV10", "starting_structure": "a guess, made by putting other elements into another crystal's structure, with its cell estimated from like compounds, by learned potentials and a fit to DFT's volumes"}, "values": {"electron_mass_mₑ": 0.89, "electron_masses_by_direction_mₑ": {"at 4° from [10−1]": 2.2, "across that direction": 0.69}, "electron_mass_within_layers_mₑ": 0.85, "electron_density_of_states_mass_mₑ": 0.96, "effective_density_of_conduction_states_at_300_K_per_cm3": 2.3e+19, "conduction_bottom_at": "zone-boundary point k = (0, 1, 0)", "distance_to_the_next_conduction_band_eV": 0.33, "hole_mass_mₑ": 3.4, "hole_masses_by_direction_mₑ": {"at 2° from [101]": 2.5, "at 4° from [10−1]": 3.3, "along b": 6.0}, "hole_mass_within_layers_mₑ": 3.9, "hole_density_of_states_mass_mₑ": 4.2, "effective_density_of_valence_states_at_300_K_per_cm3": 2.2e+20, "valence_top_at": "Γ", "distance_to_the_next_valence_band_eV": 0.03}, "ground_state": {"method": "r²SCAN+rVV10", "program": "dft", "energy_above_hull_meV_per_atom": 5, "magnetic_order": "none"}, "notes_on_the_results": {"on_the_method": {"known_error": "We have no test on bands as narrow as its holes', whose masses depend strongly on the functional, and whose real carriers often hop as small polarons."}}, "run_times": {"this_property": ["r²SCAN+rVV10 single point with band energies, 6 runs (8 atoms, 36 k-points): from 6 s (bands at 63 k-points) to 28 s (bands at 265 k-points) on 16 vCPUs, summing to 80 s.", "BoltzTraP2, band interpolation and Boltzmann transport (8 atoms, 7 bands, 670 irreducible k-points): 28 s on 4 vCPUs (Intel Xeon).", "Together these used 23 vCPU-minutes."]}}